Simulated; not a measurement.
{"formula": "Bi3CuS5", "space_group": "C2/m", "property": "Bader charges", "method": {"name": "r²SCAN, with Bader's analysis of the density", "program": "our DFT code", "known_error": "In our tests on over 100 crystals, our DFT code's and VASP's mean charges of an element differed by 0.01 e in the median, and by about 0.3 e at most, in perchlorates, where our DFT code's match a calculation with all the electrons."}, "notes": ["Sites are numbered by element in the order of the structure's list, and are given only where an element's atoms differ by 0.05 e or more.", "A Bader charge is not an oxidation state: in a salt it's usually smaller, and in an alloy it also counts how the atoms share the space.", "Our own script averages the atoms' charges, and gives any maximum of the density on a bond between two like atoms of a non-metal or metalloid to those atoms.", "The values leave out spin–orbit coupling.", "The remaining notes are on the crystal's structure and ground state.", "The ground state's two gaps alone don't show whether spin–orbit coupling has inverted the bands.", "r²SCAN puts Cu's and Ag's filled d levels too high, so such a compound's gap is typically 0.6 to 1.1 eV too narrow, and can close.", "With spin–orbit coupling a gap in r²SCAN is usually too narrow, unless the bands are inverted, so it needn't be nearer the real one than the gap without."], "values": {"mean_charges_e": {"Bi": 1.33, "Cu": 0.57, "S": -0.91}, "charges_of_unlike_sites_e": {"Cu1": 0.6, "Cu2": 0.53, "S1": -0.9, "S2": -0.94, "S3": -0.91, "S4": -0.84, "S5": -0.96}, "mean_basin_volumes_Å3": {"Bi": 23.2, "Cu": 14.5, "S": 26.8}}, "structure": {"cell": {"a": 13.255, "b": 4.031, "c": 16.4, "beta": 94.68}, "sites": [["Bi", "4i", 0.0362, 0, 0.2781], ["Bi", "4i", 0.2264, 0, 0.6051], ["Bi", "4i", 0.2857, 0, 0.1041], ["Cu", "2a", 0, 0, 0], ["Cu", "2d", 0, 0.5, 0.5], ["S", "4i", 0.0623, 0, 0.8754], ["S", "4i", 0.1475, 0, 0.4395], ["S", "4i", 0.3327, 0, 0.7567], ["S", "4i", 0.3505, 0, 0.9608], ["S", "4i", 0.4281, 0, 0.3719]], "relaxed_in": "r²SCAN", "starting_structure": "a guess, made by putting other elements into another crystal's structure, and relaxing or resizing it with learned potentials"}, "ground_state": {"method": "r²SCAN", "program": "our DFT code", "energy_above_hull_meV_per_atom": 40, "magnetic_order": "none"}, "run_times": {"this_property": ["Our DFT code, r²SCAN single point with Bader charges (18 atoms, 90 k-points): 21 s on 16 vCPUs (AMD EPYC)."]}}